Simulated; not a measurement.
{"formula": "Pt3V2Se8", "space_group": "Pbam", "property": "orbital make-up of the electronic states", "method": {"name": "r²SCAN, with Löwdin's projections of the states", "program": "our DFT code", "known_error": "In our tests on 61 crystals, our DFT code and VASP agreed within 0.05 eV on a centre and 1 point on a share nine times in ten, but another choice of orbitals often changes a share by 10 to 60% of itself, and typically moves a centre by 0.1 eV, or by 0.3 for an early metal's d and 0.7 for a metal's p."}, "notes": ["Our DFT code projects the states on free atoms' orbitals, made orthogonal by Löwdin's method, and our own script averages over energy, so counts and shares are approximate.", "A shell's centre is the mean energy of the middle 80% of its filled states, over all its element's atoms, and its marks are the means around their 10% and 90% points. Its count includes its share of the bonds, so a formally empty shell has one too.", "Energies are from the valence-band top, and states are counted down to −12 eV, or −17 for V 3d and Se 4p. A shell may have gaps between its marks, so its centre is a mean and needn't be a level. Weight in a distant band can pull a mark far out, and the centre too.", "The shares of the highest filled and the lowest empty state are means over any states that are degenerate with them. Those within 0.3 eV can differ, since a flatter band nearby can outweigh that state.", "The rest of the states lies in shells that aren't named, such as most elements' outer s, or in no orbital, as between the atoms. Most metals' empty p shells aren't projected on, so their neighbours' counts and shares take in part of that weight.", "These states are calculated without spin–orbit coupling, which would split Pt 5d and Se 4p."], "caution": "The crystal's structure or ground state is in some doubt; see the notes after the results.", "structure": {"cell": {"a": 10.767, "b": 14.961, "c": 3.55}, "sites": [["Pt", "2a", 0, 0, 0], ["Pt", "4g", 0.135, 0.276, 0], ["V", "4h", 0.2056, 0.8726, 0.5], ["Se", "4g", 0.0408, 0.8407, 0], ["Se", "4g", 0.2262, 0.994, 0], ["Se", "4h", 0.0652, 0.3777, 0.5], ["Se", "4h", 0.2376, 0.709, 0.5]], "relaxed_in": "r²SCAN", "starting_structure": "a guess, made by putting other elements into another crystal's structure, and relaxing or resizing it with learned potentials"}, "values": {"filled_shells": {"Pt 5d": {"electrons_per_atom": 8.6, "centre_eV": -3.39, "lower_mark_eV": -5.6, "upper_mark_eV": -1.1}, "V 3d": {"electrons_per_atom": 3.8, "centre_eV": -2.1, "lower_mark_eV": -5.7, "upper_mark_eV": -0.5}, "Se 4p": {"electrons_per_atom": 4.3, "centre_eV": -3.28, "lower_mark_eV": -5.9, "upper_mark_eV": -0.9}}, "shares_within_0.3_eV_of_the_valence_band_top_percent": {"Se 4p": 43, "V 3d": 36, "Pt 5d": 17, "the rest": 4}, "shares_within_0.3_eV_of_the_conduction_band_bottom_percent": {"V 3d": 73, "Se 4p": 13, "Pt 5d": 8, "the rest": 5}, "shares_of_the_highest_filled_state_percent": {"V 3d": 44, "Se 4p": 34, "Pt 5d": 14, "the rest": 7}, "shares_of_the_lowest_empty_state_percent": {"V 3d": 80, "Se 4p": 11, "Pt 5d": 3, "the rest": 5}}, "ground_state": {"method": "r²SCAN", "program": "our DFT code", "energy_above_hull_meV_per_atom": 56, "magnetic_order": "none"}, "notes_on_the_results": {"notes": ["The remaining notes are on the crystal's structure and ground state.", "In r²SCAN, a gap as narrow as this crystal's is often half the real one, or less."]}, "run_times": {"this_property": ["Our DFT code, r²SCAN single point with density of states (26 atoms, 72 k-points, 384-point k-mesh for the density of states): 91 s on 16 vCPUs (AMD EPYC)."]}}